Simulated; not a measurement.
{"solid": "MoBr3", "about": "A crystal that was tested as a rival to conductors in their atomic layer deposition. It may be unstable, or no solid at these temperatures. It was relaxed from 2 structures of databases, of which the lowest goes on, with no shaking. No other forms were searched, so this needn't be the lowest or the usual one.", "method": "Plane-wave PAW DFT, with no Hubbard U or spin–orbit coupling. rev-vdW-DF2 made the structures, and the other functionals are single points on those. Each energy had a search for lower electronic states, and is extrapolated to no smearing. optB88-vdW is close kin to rev-vdW-DF2, so their agreement shows little, and RPBE has no dispersion, which leaves layered and molecular crystals strained or unbound. Every functional's thermal terms come from rev-vdW-DF2's harmonic phonons (by phonopy), at a fixed volume, with no electronic, magnetic or configurational entropy. Melting, sublimation and other changes of phase are ignored.", "lab_check": "This sort of solid hasn't been checked against measurements here.", "formation_in_eV_an_atom": {"from": "solid Mo and Br₂ as an ideal gas at 1 bar", "static_energy": {"rev-vdW-DF2": -0.774, "r²SCAN+rVV10": -1.005, "optB88-vdW": -0.862, "RPBE": -0.567}, "agreement_on_that": "The methods agree on the sign, and range over 0.44 eV an atom, or 55% of their mean.", "enthalpy_at_298_K": {"rev-vdW-DF2": -0.759, "r²SCAN+rVV10": -0.991, "optB88-vdW": -0.847, "RPBE": -0.552}, "free_energy_at_200_°C": {"rev-vdW-DF2": -0.478, "r²SCAN+rVV10": -0.71, "optB88-vdW": -0.567, "RPBE": -0.272}, "free_energy_at_300_°C": {"rev-vdW-DF2": -0.421, "r²SCAN+rVV10": -0.653, "optB88-vdW": -0.51, "RPBE": -0.215}, "free_energy_at_400_°C": {"rev-vdW-DF2": -0.365, "r²SCAN+rVV10": -0.597, "optB88-vdW": -0.453, "RPBE": -0.158}}, "in_rev-vdW-DF2": {"space_group": "P6_3/mcm (193)", "volume_in_Å³_an_atom": 28.9, "shortest_distances_in_Å": {"Br–Mo": 2.59, "Mo–Mo": 3.038}, "structure": {"cell": {"a_Å": 6.628, "b_Å": 6.628, "c_Å": 6.077, "alpha": 90.0, "beta": 90.0, "gamma": 120.0}, "fractional_positions": "Mo 0.0000 0.0000 0.0000; Mo 0.0000 0.0000 0.5000; Br 0.3165 0.3165 0.7500; Br 0.6835 0.0000 0.7500; Br 0.6835 0.6835 0.2500; Br 0.3165 0.0000 0.2500; Br 0.0000 0.3165 0.2500; Br 0.0000 0.6835 0.7500"}, "other_forms": [{"space_group": "Pmmn (59)", "higher_by_eV_an_atom": 0.006}], "phonons": {"atoms_in_the_supercell": 24, "highest_in_cm⁻¹_with_no_LO–TO_splitting": 251, "zero_point_energy_in_eV_an_atom": 0.024, "entropy_at_298_K_in_J/K_a_mole_of_formula_units": 166.9}}, "Kohn–Sham_gap_in_eV_on_the_k-mesh,_which_can_miss_the_band_edges_or_a_crossing": {"rev-vdW-DF2": 1.04, "r²SCAN+rVV10": 1.93, "optB88-vdW": 1.08, "RPBE": 1.26}, "moments_in_μB": {"rev-vdW-DF2": {"largest_on_an_atom": 1.95, "net_a_formula_unit": 0.0}, "r²SCAN+rVV10": {"largest_on_an_atom": 2.17, "net_a_formula_unit": 0.0}, "optB88-vdW": {"largest_on_an_atom": 1.97, "net_a_formula_unit": 0.0}, "RPBE": {"largest_on_an_atom": 2.02, "net_a_formula_unit": 0.0}}, "doubts": ["Only collinear magnetic orders that fit this cell were searched. Without a U these functionals describe such a salt's open d shells poorly.", "Some of these results are doubtful; see the notes after them."], "notes_on_the_results": {"doubts": ["2.8% of its modes are imaginary, down to 131i cm⁻¹, so either this structure would distort or the supercell or its k-mesh is too small. They count as 50 cm⁻¹, which makes its entropy doubtful."]}, "run_times": ["rev-vdW-DF2 relaxation of a crystal, 3 runs (8 to 16 atoms): 7 to 11 s each on 16 vCPUs (AMD EPYC).", "rev-vdW-DF2 single point, with a search for lower electronic states, 3 runs (8 to 16 atoms): 10 to 59 s each on 16 vCPUs (AMD EPYC).", "r²SCAN+rVV10 single point, with a search for lower electronic states (8 atoms): 12 s on 16 vCPUs (AMD EPYC).", "optB88-vdW single point, with a search for lower electronic states (8 atoms): 11 s on 16 vCPUs (AMD EPYC).", "RPBE single point, with a search for lower electronic states (8 atoms): 6 s on 16 vCPUs (AMD EPYC).", "rev-vdW-DF2 forces for phonopy's finite displacements, in the DFT code (24 atoms): 29 s on 16 vCPUs (AMD EPYC)."]}